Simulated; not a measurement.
{"material": "I4/mmm Ca₄P₂O(101) on R-3 Te₄O₉(0001)", "family": "junctions of semiconductors and insulators", "design": {"substrate": "Te4O9", "film": "Ca4P2O", "fit": 1}, "method": "One abrupt interface between two stoichiometric slabs in vacuum, at 0 K, with the film strained to the substrate. Indices are on the axes of each space group's standard setting. Each crystal was relaxed beforehand in r²SCAN+rVV10 in VASP. The learned potential PET-MAD ranked its faces and endings, and with D3 chose the arrangement, and but for magnetic metals and some other magnets set the film's thinning and inner displacements and each slab's far face, which DFT holds as they are. r²SCAN+rVV10 in our DFT code (PAW, 480 eV, dipole correction) relaxed up to 6 Å on each side of the interface, and the same atoms of each slab alone, for up to three pairs of endings. The values are those of the pair with the highest work of separation less the cost of its two cuts, which is the potential's less what the bare slabs gain in DFT. Band edges are those of the unstrained bulk crystals in HSE06, plus any spin–orbit shift from r²SCAN in VASP, lined up by the atoms' potentials in each slab's middle, and followed to the interface along any field there.", "check_against_measurements": {"summary": "The valence offsets were compared with published measurements on 103 pairs, whatever face was measured, and the conduction offsets on 40, many of them derived from measured gaps. They were 0.91 and 0.93 eV off (root mean square). Half of the valence offsets were within 0.38 eV, but 19 missed by over 1 eV, and the worst by 3.9 eV. Sorted afterwards, those with a face that is said to be made neutral by a partly filled plane, or with a warning of a field, did no better than predicting no change, and those with a gap of over 6 eV were about 1.2 eV off. The work and the dipole are unchecked. About a fifth of the library was added after this comparison: most of its magnets, ordered alloys and semimetals, every crystal of over 24 atoms, and those with Pr, Nd or a noble gas.", "properties": {"valence offset": {"bar": "missed, with a mean error in a change of 0.92 eV, against a bar of 0.35 and 1.76 for predicting no change", "least_change_taken_as_resolved": "0.95 eV"}, "conduction offset": {"bar": "missed, with a mean error in a change of 0.70 eV, against a bar of 0.35 and 1.42 for predicting no change", "least_change_taken_as_resolved": "0.95 eV"}}}, "known_limit": "Our DFT code often warns that a k-mesh, which is shifted off Γ, lacks the crystal's symmetry. For 107 bulk crystals with that warning, the HSE06 gaps were within 0.1 eV of VASP's. Its effect on the slabs is untested.", "warnings": ["Only those faces of Te₄O₉ that have small cells were tried, so it may have one of lower energy.", "Nothing tests how far the two crystals would react in time, or whether this interface could be grown. Other faces, endings or oxygen contents can give very different values."], "caution": "Some of these results are doubtful; see the notes after them.", "substrate": {"formula": "Te4O9", "space_group": "R-3", "lattice_lengths_A": [9.298, 9.298, 14.438], "face": "(0001)", "cells_in_the_ending": 1, "outer_planes_before_relaxing": "Te₃O₃, O₆ at 0.5 Å, Te at 1.1 Å, Te at 1.6 Å", "on_the_relaxed_bare_face": "each element's outermost atom lies at a depth of 0.0 Å for O and 0.3 Å for Te", "hse06_gap_eV": 3.62, "r2scan_rvv10_gap_without_spin_orbit_coupling_eV": 2.86, "spin_orbit_coupling_included": true, "bare_ionisation_energy_eV": 7.42, "bare_electron_affinity_eV": 3.8}, "film": {"formula": "Ca4P2O", "space_group": "I4/mmm", "lattice_lengths_A": [4.483, 4.483, 15.008], "face": "(101)", "cells_in_the_ending": 1, "outer_planes_before_relaxing": "Ca, P at 0.8 Å, Ca at 1.4 Å, P at 2.0 Å", "on_the_relaxed_bare_face": "each element's outermost atom lies at a depth of 0.0 Å for Ca, 0.4 Å for P and 2.8 Å for O", "note": "The lattice lengths are the unstrained crystal's, and the bare levels the strained film's.", "hse06_gap_eV": 2.04, "r2scan_rvv10_gap_without_spin_orbit_coupling_eV": 1.58, "spin_orbit_coupling_included": false, "bare_ionisation_energy_eV": 3.74, "bare_electron_affinity_eV": 1.7}, "fit": "4 cells of Ca₄P₂O(101) on 2 of Te₄O₉(0001), with [010] along [11-20], in 149.7 Å² and 348 atoms; the film is strained by +3.7% and +2.8% in the plane and −1.1% along its normal", "values": {"valence_offset_eV": 1.92, "conduction_offset_eV": 0.34, "work_of_separation_J_per_m2": 1.59, "shortest_distance_across_A": 2.16, "interface_dipole_eV": -1.76, "alignment": "staggered (type II), with the lower conduction edge in Te₄O₉ and the higher valence edge in Ca₄P₂O"}, "standard_errors": {}, "definitions": {"valence_offset_eV": "The film's valence edge less the substrate's.", "conduction_offset_eV": "The film's conduction edge less the substrate's.", "work_of_separation_J_per_m2": "The energy to part the interface into two relaxed slabs, with the film still strained.", "shortest_distance_across_A": "The shortest distance between an atom of the substrate and one of the film.", "interface_dipole_eV": "How far joining raises the film's levels against the substrate's, from where a common vacuum level puts them."}, "search": ["the learned potential PET-MAD, with D3's dispersion, relaxed 32 placings of 2 pairs of endings, and has a work of separation of 1.51 J/m² for this one", "Te₄O₉ ends, before relaxing and in one cell of its face, in Te₃O₃, O₆ at 0.5 Å, Te at 1.1 Å, Te at 1.6 Å", "Ca₄P₂O ends, before relaxing and in one cell of its face, in Ca, P at 0.8 Å, Ca at 1.4 Å, P at 2.0 Å"], "other_endings": ["in the same DFT with Ca₄P₂O ending in CaO, Ca at 0.7 Å, P at 1.6 Å, Ca at 2.1 Å, which ranks 0.65 J/m² behind: valence offset +2.60 eV, conduction offset +1.01 eV, dipole −1.54 eV and work of separation 0.93 J/m², with a bare ionisation energy of 3.28 eV for Ca₄P₂O and O–Te nearest across (its joined cell's furthest atom, of Ca, moved 2.06 Å; less sure, for a field in a slab, next to no gap in the joined cell, a rearranged joined cell and the start of a reaction or of mixing)"], "bonding": "shortest distance across 2.16 Å (Ca–O, the film's atom first); contacts within 1.17 times their covalent radii and 0.7 Å of both atoms' shortest: Ca–O 15.4 per nm² at 2.16–2.63 Å, P–Te 2.0 per nm² at 2.37–2.53 Å, Ca–Te 0.7 per nm² at 3.47 Å", "structure": {"cell_A": [[9.298, 0.0, 0.0], [0.0, 16.105, 0.0], [0.0, 0.0, 53.76]], "symbols": "O O O Te Te Te O O O O O O Te Te O O O O O O Te Te Te O O O O O O Te Te Te O O O O O O Te Te O O O O O O Te Te Te O O O O O O Te Te Te O O O O O O Te Te O O O O O O Te Te Te O O O O O O Te Te Te O O O O O O Te Te O O O O O O Te Te Te O O O O O O Te Te Te O O O O O O Te Te O O O O O O Te Te Te O O O O O O Te Te Te O O O O O O Te Te O O O O O O Te Te Te O O O O O O Te Te Te O O O O O O Te Te O O O O O O Te Te Te O O O O O O Te Te Te O O O O O O Te Te O O O O O O Te Te Te O O O Ca O Ca P Ca P Ca Ca O Ca P Ca P Ca Ca O Ca P Ca P Ca Ca O Ca P Ca P Ca Ca O Ca P Ca P Ca Ca O Ca P Ca P Ca Ca O Ca P Ca P Ca Ca O Ca P Ca P Ca Ca O Ca P Ca P Ca Ca O Ca P Ca P Ca Ca O Ca P Ca P Ca Ca O Ca P Ca P Ca Ca O Ca P Ca P Ca Ca O Ca P Ca P Ca Ca O Ca P Ca P Ca Ca O Ca P Ca P Ca Ca O Ca P Ca P Ca Ca O Ca P Ca P Ca Ca O Ca P Ca P Ca Ca O Ca P Ca P Ca", "substrate_atoms": 208, "positions_from_the_learned_potential_A": [[1.53, 0.21, 7.34], [4.07, 6.62, 7.34], [8.35, 1.22, 7.35], [7.19, 2.8, 7.62], [3.48, 0.42, 7.62], [3.28, 4.83, 7.62], [1.52, 5.61, 7.75], [8.75, 3.93, 7.75], [8.32, 6.56, 7.75], [2.5, 2.9, 8.13], [5.91, 4.44, 8.13], [5.54, 0.71, 8.13], [4.65, 8.06, 8.46], [0.0, 5.37, 8.96], [7.01, 2.43, 9.48], [3.24, 0.77, 9.48], [3.69, 4.86, 9.48], [3.14, 7.74, 9.67], [0.48, 1.47, 9.67], [5.68, 6.9, 9.67], [2.09, 2.48, 9.95], [5.75, 5.01, 9.95], [6.11, 0.57, 9.95], [7.77, 5.22, 10.09], [0.64, 6.77, 10.09], [0.9, 4.12, 10.09], [6.18, 2.83, 12.24], [4.01, 1.29, 12.24], [3.76, 3.94, 12.24], [2.55, 5.54, 12.4], [8.17, 3.08, 12.4], [7.88, 7.49, 12.4], [1.52, 0.26, 12.61], [4.11, 6.61, 12.61], [8.32, 1.18, 12.61], [7.03, 5.6, 12.91], [1.34, 7.22, 12.91], [0.93, 3.29, 12.91], [4.65, 2.68, 13.35], [4.65, 8.05, 13.79], [2.27, 5.13, 14.24], [7.96, 3.52, 14.24], [8.37, 7.45, 14.24], [3.13, 2.43, 14.53], [5.18, 4.13, 14.53], [5.63, 1.5, 14.53], [6.75, 5.2, 14.74], [1.12, 7.66, 14.74], [1.42, 3.25, 14.74], [3.12, 7.91, 14.91], [0.64, 1.4, 14.91], [5.54, 6.8, 14.91], [1.53, 5.51, 17.05], [8.66, 3.97, 17.05], [8.41, 6.62, 17.05], [2.55, 0.17, 17.21], [3.53, 5.76, 17.21], [7.88, 2.12, 17.21], [6.17, 2.94, 17.42], [4.11, 1.24, 17.42], [3.67, 3.87, 17.42], [7.03, 0.24, 17.72], [1.34, 1.85, 17.72], [5.58, 5.97, 17.72], [9.3, 5.37, 18.16], [4.65, 2.68, 18.6], [6.92, 7.82, 19.05], [3.31, 6.21, 19.05], [8.37, 2.08, 19.05], [7.78, 5.11, 19.35], [0.54, 6.81, 19.35], [0.98, 4.18, 19.35], [2.1, 7.88, 19.55], [1.12, 2.29, 19.55], [6.07, 5.93, 19.55], [3.12, 2.54, 19.72], [5.29, 4.08, 19.72], [5.54, 1.43, 19.72], [1.69, 0.03, 21.84], [3.76, 6.75, 22.14], [8.55, 1.32, 21.91], [7.0, 2.88, 22.04], [3.62, 0.34, 22.16], [3.17, 4.68, 22.14], [1.41, 5.53, 22.11], [8.59, 3.94, 22.19], [8.25, 6.52, 22.05], [2.36, 2.9, 22.63], [5.8, 4.32, 22.61], [5.76, 0.55, 22.71], [4.65, 8.18, 22.92], [9.21, 5.38, 23.31], [7.05, 2.45, 23.97], [3.43, 0.72, 23.99], [3.31, 4.84, 24.02], [2.61, 8.39, 25.2], [0.9, 1.49, 24.9], [5.31, 6.33, 25.12], [2.18, 2.89, 24.7], [5.89, 4.53, 24.86], [6.02, 0.78, 24.56], [7.65, 5.45, 24.49], [0.61, 6.79, 24.49], [0.65, 4.14, 24.58], [6.18, 8.26, 7.34], [8.72, 14.68, 7.34], [3.71, 9.28, 7.35], [2.54, 10.86, 7.62], [8.13, 8.48, 7.62], [7.93, 12.88, 7.62], [6.17, 13.66, 7.75], [4.1, 11.98, 7.75], [3.67, 14.62, 7.75], [7.15, 10.95, 8.13], [1.26, 12.5, 8.13], [0.89, 8.77, 8.13], [0.0, 0.0, 8.46], [4.65, 13.42, 8.96], [2.36, 10.48, 9.48], [7.89, 8.82, 9.48], [8.34, 12.92, 9.48], [7.79, 15.79, 9.67], [5.13, 9.52, 9.67], [1.03, 14.96, 9.67], [6.74, 10.54, 9.95], [1.11, 13.06, 9.95], [1.46, 8.62, 9.95], [3.12, 13.27, 10.09], [5.28, 14.83, 10.09], [5.55, 12.17, 10.09], [1.53, 10.88, 12.24], [8.66, 9.34, 12.24], [8.41, 11.99, 12.24], [7.19, 13.59, 12.4], [3.53, 11.13, 12.4], [3.23, 15.54, 12.4], [6.17, 8.31, 12.61], [8.76, 14.66, 12.61], [3.67, 9.24, 12.61], [2.38, 13.66, 12.91], [5.99, 15.27, 12.91], [5.58, 11.34, 12.91], [9.3, 10.74, 13.35], [9.3, 16.1, 13.79], [6.92, 13.18, 14.24], [3.31, 11.57, 14.24], [3.72, 15.5, 14.24], [7.78, 10.48, 14.53], [0.54, 12.18, 14.53], [0.98, 9.55, 14.53], [2.1, 13.25, 14.74], [5.77, 15.71, 14.74], [6.07, 11.3, 14.74], [7.77, 15.96, 14.91], [5.29, 9.45, 14.91], [0.89, 14.85, 14.91], [6.18, 13.57, 17.05], [4.01, 12.02, 17.05], [3.76, 14.67, 17.05], [7.19, 8.22, 17.21], [8.17, 13.81, 17.21], [3.23, 10.17, 17.21], [1.52, 10.99, 17.42], [8.76, 9.29, 17.42], [8.32, 11.92, 17.42], [2.38, 8.29, 17.72], [5.99, 9.9, 17.72], [0.93, 14.02, 17.72], [4.65, 13.42, 18.16], [9.3, 10.74, 18.6], [2.27, 15.87, 19.05], [7.96, 14.26, 19.05], [3.72, 10.14, 19.05], [3.13, 13.16, 19.35], [5.18, 14.86, 19.35], [5.63, 12.24, 19.35], [6.75, 15.93, 19.55], [5.77, 10.34, 19.55], [1.42, 13.99, 19.55], [7.77, 10.59, 19.72], [0.64, 12.13, 19.72], [0.89, 9.48, 19.72], [6.09, 8.06, 21.69], [8.61, 14.72, 21.8], [3.78, 9.41, 21.75], [2.6, 11.05, 21.96], [8.09, 8.42, 21.86], [7.9, 12.9, 21.97], [6.24, 13.73, 22.43], [4.28, 11.85, 22.53], [3.71, 14.52, 22.53], [7.0, 10.92, 22.59], [1.52, 12.71, 22.64], [0.86, 8.6, 22.44], [0.09, 0.03, 22.95], [4.77, 13.34, 23.67], [2.21, 10.44, 23.73], [7.77, 8.6, 23.75], [8.45, 12.88, 23.82], [7.72, 0.03, 24.83], [6.11, 9.56, 25.44], [0.88, 14.41, 25.06], [7.32, 10.7, 24.5], [1.19, 12.63, 24.56], [0.99, 8.8, 24.33], [3.24, 13.09, 24.88], [5.27, 14.82, 24.87], [5.95, 12.25, 24.86], [8.98, 15.65, 46.42], [2.0, 0.02, 46.34], [8.98, 10.05, 45.25], [8.98, 12.99, 44.85], [2.01, 14.72, 44.54], [8.98, 0.96, 43.77], [2.01, 11.83, 42.94], [8.98, 14.41, 42.28], [2.01, 14.42, 42.28], [2.01, 0.8, 41.56], [8.98, 11.67, 40.77], [2.01, 13.68, 40.17], [8.98, 15.68, 39.58], [2.01, 10.45, 38.79], [8.98, 13.02, 38.05], [2.01, 13.02, 38.05], [2.01, 15.58, 37.31], [8.98, 10.36, 36.52], [2.01, 12.36, 35.93], [8.98, 14.36, 35.33], [2.01, 9.13, 34.54], [8.98, 11.7, 33.8], [2.01, 11.7, 33.8], [2.01, 14.26, 33.06], [2.01, 0.98, 32.27], [2.01, 11.04, 31.68], [9.06, 13.16, 31.21], [9.09, 0.07, 30.18], [8.92, 10.25, 29.47], [1.93, 10.07, 29.61], [1.43, 13.32, 28.65], [2.02, 16.04, 28.18], [2.0, 9.32, 27.39], [8.64, 11.93, 27.22], [7.47, 14.08, 25.71], [2.0, 7.59, 46.42], [4.33, 8.08, 46.34], [2.0, 1.99, 45.25], [2.01, 4.94, 44.85], [4.33, 6.66, 44.54], [2.0, 9.01, 43.77], [4.33, 3.78, 42.94], [2.01, 6.36, 42.28], [4.33, 6.37, 42.28], [4.33, 8.85, 41.56], [2.01, 3.62, 40.77], [4.33, 5.62, 40.17], [2.01, 7.63, 39.58], [4.33, 2.4, 38.79], [2.01, 4.96, 38.05], [4.33, 4.96, 38.05], [4.33, 7.53, 37.31], [2.01, 2.3, 36.52], [4.33, 4.3, 35.93], [2.01, 6.31, 35.33], [4.33, 1.08, 34.54], [2.01, 3.65, 33.8], [4.33, 3.65, 33.8], [4.33, 6.21, 33.06], [4.33, 9.04, 32.27], [4.33, 2.99, 31.68], [2.04, 5.02, 31.19], [1.85, 7.79, 30.29], [2.03, 2.41, 29.53], [4.41, 2.26, 29.57], [4.47, 5.08, 28.96], [4.34, 7.83, 28.22], [4.45, 1.93, 27.39], [2.3, 3.94, 27.23], [3.04, 6.29, 25.76], [4.33, 15.65, 46.42], [6.65, 0.02, 46.34], [4.33, 10.05, 45.25], [4.33, 12.99, 44.85], [6.66, 14.72, 44.54], [4.33, 0.96, 43.77], [6.66, 11.83, 42.94], [4.33, 14.41, 42.28], [6.66, 14.42, 42.28], [6.66, 0.8, 41.56], [4.33, 11.67, 40.77], [6.66, 13.68, 40.17], [4.33, 15.68, 39.58], [6.66, 10.45, 38.79], [4.33, 13.02, 38.05], [6.66, 13.02, 38.05], [6.66, 15.58, 37.31], [4.33, 10.36, 36.52], [6.66, 12.36, 35.93], [4.33, 14.36, 35.33], [6.66, 9.13, 34.54], [4.33, 11.7, 33.8], [6.66, 11.7, 33.8], [6.66, 14.26, 33.06], [6.66, 0.98, 32.27], [6.66, 11.04, 31.68], [4.42, 13.07, 31.17], [4.33, 15.92, 30.0], [4.21, 10.13, 29.77], [6.59, 10.16, 29.66], [7.0, 13.4, 29.19], [6.74, 15.95, 28.13], [6.1, 10.47, 27.49], [4.25, 12.87, 28.94], [2.84, 15.33, 25.59], [6.65, 7.59, 46.42], [8.97, 8.08, 46.34], [6.65, 1.99, 45.25], [6.65, 4.94, 44.85], [8.98, 6.66, 44.54], [6.65, 9.01, 43.77], [8.98, 3.78, 42.94], [6.66, 6.36, 42.28], [8.98, 6.37, 42.28], [8.98, 8.85, 41.56], [6.66, 3.62, 40.77], [8.98, 5.62, 40.17], [6.66, 7.63, 39.58], [8.98, 2.4, 38.79], [6.66, 4.96, 38.05], [8.98, 4.96, 38.05], [8.98, 7.53, 37.31], [6.66, 2.3, 36.52], [8.98, 4.3, 35.93], [6.66, 6.31, 35.33], [8.98, 1.08, 34.54], [6.66, 3.65, 33.8], [8.98, 3.65, 33.8], [8.98, 6.21, 33.06], [8.98, 9.04, 32.27], [8.98, 2.99, 31.68], [6.63, 5.04, 31.19], [6.72, 7.84, 30.04], [6.74, 2.36, 29.54], [9.03, 2.39, 29.55], [9.11, 4.86, 28.62], [9.01, 7.69, 28.15], [8.93, 1.46, 26.76], [6.69, 3.95, 27.19], [7.15, 7.41, 25.85]], "relaxed_positions_A": [[1.53, 0.21, 7.34], [4.07, 6.62, 7.34], [8.35, 1.22, 7.35], [7.19, 2.8, 7.62], [3.48, 0.42, 7.62], [3.28, 4.83, 7.62], [1.52, 5.61, 7.75], [8.75, 3.93, 7.75], [8.32, 6.56, 7.75], [2.5, 2.9, 8.13], [5.91, 4.44, 8.13], [5.54, 0.71, 8.13], [4.65, 8.06, 8.46], [0.0, 5.37, 8.96], [7.01, 2.43, 9.48], [3.24, 0.77, 9.48], [3.69, 4.86, 9.48], [3.14, 7.74, 9.67], [0.48, 1.47, 9.67], [5.68, 6.9, 9.67], [2.09, 2.48, 9.95], [5.75, 5.01, 9.95], [6.11, 0.57, 9.95], [7.77, 5.22, 10.09], [0.64, 6.77, 10.09], [0.9, 4.12, 10.09], [6.18, 2.83, 12.24], [4.01, 1.29, 12.24], [3.76, 3.94, 12.24], [2.55, 5.54, 12.4], [8.17, 3.08, 12.4], [7.88, 7.49, 12.4], [1.52, 0.26, 12.61], [4.11, 6.61, 12.61], [8.32, 1.18, 12.61], [7.03, 5.6, 12.91], [1.34, 7.22, 12.91], [0.93, 3.29, 12.91], [4.65, 2.68, 13.35], [4.65, 8.05, 13.79], [2.27, 5.13, 14.24], [7.96, 3.52, 14.24], [8.37, 7.45, 14.24], [3.13, 2.43, 14.53], [5.18, 4.13, 14.53], [5.63, 1.5, 14.53], [6.75, 5.2, 14.74], [1.12, 7.66, 14.74], [1.42, 3.25, 14.74], [3.12, 7.91, 14.91], [0.64, 1.4, 14.91], [5.54, 6.8, 14.91], [1.53, 5.51, 17.05], [8.66, 3.97, 17.05], [8.41, 6.62, 17.05], [2.55, 0.17, 17.21], [3.53, 5.76, 17.21], [7.88, 2.12, 17.21], [6.17, 2.94, 17.42], [4.11, 1.24, 17.42], [3.67, 3.87, 17.42], [7.03, 0.24, 17.72], [1.34, 1.85, 17.72], [5.58, 5.97, 17.72], [9.3, 5.37, 18.16], [4.65, 2.68, 18.6], [6.92, 7.82, 19.05], [3.31, 6.21, 19.05], [8.37, 2.08, 19.05], [7.78, 5.11, 19.35], [0.54, 6.81, 19.35], [0.98, 4.18, 19.35], [2.1, 7.88, 19.55], [1.12, 2.29, 19.55], [6.07, 5.93, 19.55], [3.12, 2.54, 19.72], [5.29, 4.08, 19.72], [5.54, 1.43, 19.72], [1.62, 0.23, 21.78], [4.18, 7.31, 23.57], [8.39, 1.34, 21.87], [6.93, 2.86, 22.15], [3.54, 0.56, 22.18], [3.6, 4.55, 22.43], [1.51, 5.25, 22.45], [8.52, 3.88, 22.38], [8.31, 6.37, 22.14], [3.17, 2.73, 22.48], [5.6, 4.29, 22.67], [5.71, 0.7, 22.78], [5.02, 8.85, 23.06], [9.27, 5.27, 23.47], [6.99, 2.5, 24.08], [3.27, 0.6, 24.02], [3.42, 4.79, 24.29], [2.29, 8.55, 25.61], [1.44, 1.44, 26.27], [5.62, 6.13, 26.24], [2.23, 3.06, 25.41], [6.07, 4.42, 25.39], [5.89, 0.82, 24.64], [7.61, 5.39, 24.58], [0.48, 6.8, 24.64], [0.51, 3.94, 24.84], [6.18, 8.26, 7.34], [8.72, 14.68, 7.34], [3.71, 9.28, 7.35], [2.54, 10.86, 7.62], [8.13, 8.48, 7.62], [7.93, 12.88, 7.62], [6.17, 13.66, 7.75], [4.1, 11.98, 7.75], [3.67, 14.62, 7.75], [7.15, 10.95, 8.13], [1.26, 12.5, 8.13], [0.89, 8.77, 8.13], [0.0, 0.0, 8.46], [4.65, 13.42, 8.96], [2.36, 10.48, 9.48], [7.89, 8.82, 9.48], [8.34, 12.92, 9.48], [7.79, 15.79, 9.67], [5.13, 9.52, 9.67], [1.03, 14.96, 9.67], [6.74, 10.54, 9.95], [1.11, 13.06, 9.95], [1.46, 8.62, 9.95], [3.12, 13.27, 10.09], [5.28, 14.83, 10.09], [5.55, 12.17, 10.09], [1.53, 10.88, 12.24], [8.66, 9.34, 12.24], [8.41, 11.99, 12.24], [7.19, 13.59, 12.4], [3.53, 11.13, 12.4], [3.23, 15.54, 12.4], [6.17, 8.31, 12.61], [8.76, 14.66, 12.61], [3.67, 9.24, 12.61], [2.38, 13.66, 12.91], [5.99, 15.27, 12.91], [5.58, 11.34, 12.91], [9.3, 10.74, 13.35], [9.3, 16.1, 13.79], [6.92, 13.18, 14.24], [3.31, 11.57, 14.24], [3.72, 15.5, 14.24], [7.78, 10.48, 14.53], [0.54, 12.18, 14.53], [0.98, 9.55, 14.53], [2.1, 13.25, 14.74], [5.77, 15.71, 14.74], [6.07, 11.3, 14.74], [7.77, 15.96, 14.91], [5.29, 9.45, 14.91], [0.89, 14.85, 14.91], [6.18, 13.57, 17.05], [4.01, 12.02, 17.05], [3.76, 14.67, 17.05], [7.19, 8.22, 17.21], [8.17, 13.81, 17.21], [3.23, 10.17, 17.21], [1.52, 10.99, 17.42], [8.76, 9.29, 17.42], [8.32, 11.92, 17.42], [2.38, 8.29, 17.72], [5.99, 9.9, 17.72], [0.93, 14.02, 17.72], [4.65, 13.42, 18.16], [9.3, 10.74, 18.6], [2.27, 15.87, 19.05], [7.96, 14.26, 19.05], [3.72, 10.14, 19.05], [3.13, 13.16, 19.35], [5.18, 14.86, 19.35], [5.63, 12.24, 19.35], [6.75, 15.93, 19.55], [5.77, 10.34, 19.55], [1.42, 13.99, 19.55], [7.77, 10.59, 19.72], [0.64, 12.13, 19.72], [0.89, 9.48, 19.72], [6.06, 8.06, 21.66], [8.71, 14.79, 22.16], [3.75, 9.45, 21.72], [2.6, 11.06, 22.01], [8.11, 8.24, 21.9], [7.81, 12.7, 22.09], [6.26, 13.74, 22.61], [4.22, 11.88, 22.67], [3.76, 14.59, 22.44], [7.05, 11.02, 22.4], [1.47, 12.7, 22.72], [0.89, 8.5, 22.49], [0.09, 0.2, 22.96], [4.67, 13.5, 23.67], [2.24, 10.36, 23.75], [7.67, 8.51, 23.7], [8.44, 12.76, 23.97], [7.62, 0.16, 24.99], [6.16, 9.43, 25.77], [0.68, 14.45, 25.18], [7.16, 10.88, 25.04], [1.13, 12.72, 24.6], [0.93, 8.87, 24.35], [3.15, 13.35, 24.87], [5.29, 14.93, 24.88], [5.77, 12.38, 25.0], [8.84, 15.79, 46.68], [1.86, 0.17, 46.6], [8.84, 10.19, 45.52], [8.84, 13.14, 45.11], [1.87, 14.86, 44.8], [8.84, 1.11, 44.03], [1.87, 11.98, 43.2], [8.84, 14.56, 42.54], [1.87, 14.57, 42.54], [1.87, 0.94, 41.82], [8.84, 11.82, 41.03], [1.87, 13.82, 40.44], [8.84, 15.82, 39.84], [1.87, 10.6, 39.05], [8.84, 13.16, 38.31], [1.87, 13.16, 38.31], [1.87, 15.73, 37.57], [8.84, 10.5, 36.78], [1.87, 12.5, 36.19], [8.84, 14.51, 35.59], [1.87, 9.28, 34.81], [8.84, 11.84, 34.06], [1.87, 11.84, 34.06], [1.87, 14.41, 33.32], [1.87, 1.13, 32.54], [1.87, 11.18, 31.94], [8.81, 13.16, 31.36], [8.96, -0.01, 30.51], [8.71, 10.34, 29.86], [1.66, 10.68, 29.6], [1.12, 12.89, 28.9], [2.53, 15.36, 28.67], [1.67, 9.25, 27.67], [8.25, 11.73, 27.16], [7.42, 14.16, 25.72], [1.87, 7.74, 46.68], [4.19, 8.22, 46.6], [1.86, 2.14, 45.52], [1.87, 5.09, 45.11], [4.19, 6.81, 44.8], [1.87, 9.16, 44.03], [4.2, 3.92, 43.2], [1.87, 6.5, 42.54], [4.19, 6.52, 42.54], [4.2, 8.99, 41.82], [1.87, 3.77, 41.03], [4.2, 5.77, 40.44], [1.87, 7.77, 39.84], [4.2, 2.55, 39.05], [1.87, 5.11, 38.31], [4.19, 5.11, 38.31], [4.2, 7.68, 37.57], [1.87, 2.45, 36.78], [4.2, 4.45, 36.19], [1.87, 6.45, 35.59], [4.2, 1.23, 34.81], [1.87, 3.79, 34.06], [4.19, 3.79, 34.06], [4.2, 6.36, 33.32], [4.19, 9.18, 32.54], [4.2, 3.13, 31.94], [1.8, 5.08, 31.44], [1.9, 7.8, 30.7], [2.0, 2.37, 29.73], [4.37, 2.12, 29.86], [5.09, 5.5, 28.53], [4.02, 8.07, 28.73], [4.56, 1.58, 27.76], [2.58, 4.22, 27.49], [3.43, 6.63, 25.61], [4.19, 15.79, 46.68], [6.51, 0.17, 46.6], [4.19, 10.19, 45.52], [4.19, 13.14, 45.11], [6.52, 14.86, 44.8], [4.19, 1.11, 44.03], [6.52, 11.98, 43.2], [4.2, 14.56, 42.54], [6.52, 14.57, 42.54], [6.52, 0.94, 41.82], [4.19, 11.82, 41.03], [6.52, 13.82, 40.44], [4.19, 15.82, 39.84], [6.52, 10.6, 39.05], [4.2, 13.16, 38.31], [6.52, 13.16, 38.31], [6.52, 15.73, 37.57], [4.19, 10.5, 36.78], [6.52, 12.5, 36.19], [4.19, 14.51, 35.59], [6.52, 9.28, 34.81], [4.2, 11.84, 34.06], [6.52, 11.84, 34.06], [6.52, 14.41, 33.32], [6.52, 1.13, 32.54], [6.52, 11.18, 31.94], [4.16, 13.26, 31.5], [4.45, 16.1, 30.73], [4.01, 10.65, 29.85], [6.34, 10.74, 29.8], [6.61, 13.16, 29.28], [6.84, 15.84, 28.43], [6.32, 9.51, 27.92], [3.79, 13.59, 29.25], [2.55, 15.52, 25.73], [6.52, 7.74, 46.68], [8.84, 8.22, 46.6], [6.51, 2.14, 45.52], [6.52, 5.09, 45.11], [8.84, 6.81, 44.8], [6.51, 9.16, 44.03], [8.85, 3.92, 43.2], [6.52, 6.5, 42.54], [8.84, 6.52, 42.54], [8.84, 8.99, 41.82], [6.52, 3.77, 41.03], [8.84, 5.77, 40.44], [6.52, 7.77, 39.84], [8.84, 2.55, 39.05], [6.52, 5.11, 38.31], [8.84, 5.11, 38.31], [8.84, 7.68, 37.57], [6.52, 2.45, 36.78], [8.84, 4.45, 36.19], [6.52, 6.45, 35.59], [8.84, 1.23, 34.81], [6.52, 3.79, 34.06], [8.84, 3.79, 34.06], [8.84, 6.36, 33.32], [8.84, 9.18, 32.54], [8.84, 3.13, 31.94], [6.54, 5.09, 31.34], [6.43, 7.9, 30.79], [6.72, 2.33, 29.88], [9.04, 2.33, 29.83], [9.14, 4.99, 29.06], [8.59, 7.79, 28.55], [8.61, 1.32, 26.81], [7.01, 3.56, 27.39], [7.53, 7.36, 25.7]], "largest_force_eV_per_A": 0.047}, "notes_on_the_results": {"warnings": ["The joined cell has rearranged, moving an atom of O in Te₄O₉ by 2.3 Å and an atom of P in Ca₄P₂O by 2.8 Å, and another search could end elsewhere.", "The crystals have begun to react or mix, and the values include that. These atoms have lost at least half of their shortest bonds to their own crystal, and are bonded to the other: 9 O of Te₄O₉ (from Te to Ca), 2 Te of Te₄O₉ (from O to P), 2 Ca of Ca₄P₂O (from P to O) and 1 Ca of Ca₄P₂O (from O to O)."]}, "run_times": ["structure search with the learned potential PET-MAD and D3 (348 atoms): 1,540 s on 16 vCPUs (Intel Xeon).", "r²SCAN+rVV10 potentials and edges of a bulk crystal in our DFT code, 2 runs (7 to 26 atoms): 5 to 13 s each on 16 vCPUs (AMD EPYC).", "HSE06 band edges of a bulk crystal in our DFT code (26 atoms): 14 s on 60 vCPUs (Intel Xeon).", "HSE06 band edges of a bulk crystal in our DFT code (7 atoms): 6 s on 16 vCPUs (AMD EPYC).", "r²SCAN+rVV10 relaxation of a slab in our DFT code, 7 runs (140 to 348 atoms): 180 to 4,476 s each on 16 vCPUs (AMD EPYC, Intel Xeon).", "r²SCAN+rVV10 single point of a slab in our DFT code, 5 runs (140 to 348 atoms): 146 to 766 s each on 16 vCPUs (Intel Xeon)."]}